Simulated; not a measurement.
{"property": "segregation of a dopant, solute or vacancy to a planar fault", "host": "SiC", "host_structure": "zinc-blende", "fault": "coherent twin boundary on (1 1 1)", "guest": "Sc on a site of Si, at a charge of −1", "series": ["Guests on sites of Si at the coherent twin boundary on (1 1 1) in zinc-blende SiC"], "definition": "A segregation energy is that of the cell with the guest at a site, less that with it at the reference, 8.5 Å from the fault's middle. A negative one means that the fault binds the guest. The twin is a rotated one, which keeps the crystal's polarity. The cell has a uniform background of opposite charge, and no free carriers. The record is for this charge alone, which needn't be the stable one. The fault is polar: in r²SCAN an electron's potential energy steps by +0.128 eV across it, as the height rises towards the cation face. So a negative guest lies 0.128 eV higher anywhere above the fault, until free carriers screen the step. Its energies are shifted to count from the crystal on the other side, with the repeated cell's own field taken out. Every method takes r²SCAN's step, so they agree more than they otherwise would.", "method": "r²SCAN, with plane waves and PAW, in a fixed periodic cell of 336 sites, in which the faults lie 18 Å apart and the guest 10.7 Å from its images. The learned potential PET-MAD, which knows no charge, relaxed 24 starts, with the guest or its neighbours pushed off each site. r²SCAN relaxed every atom, from each ideal site, shaken and without symmetry. The plane waves faded out smoothly about a cutoff of 390 eV, with Gaussian smearing of 0.01 eV, and energies are taken to zero width. The k-mesh was 2×2×1, shifted off Γ. The DFT code's search for lower electronic states ran on each final structure, and included magnetic ones. HSE06 and PBEsol repeated the main sites as single points on r²SCAN's structures, at 390 and 390 eV. The structures were scaled by 1.000 for PBEsol, which brings the pure host to that functional's own volume. There is no spin–orbit coupling, and no vibration or temperature. Neighbours are listed out to 2.30 Å, or to 1.22 times the nearest one's distance if that is more.", "known_errors": "No segregation energy has been checked against a measurement. Wider or longer cells moved ten guests' energies by 0.003 eV (3%) on average, and at most by 0.019. A search with about three times the starts, and harder shakes, changed one of 32 cases drawn at random by over 0.01 eV: an interstitial H, by 0.08. None of those guests had a lone pair.", "segregation_energy_on_the_site_nearest_the_fault's_middle_eV": {"r2SCAN": 0.032, "HSE06": 0.018, "PBEsol": 0.046}, "agreement": "The methods agree on the sign. They span 0.028, or 88% of their mean size.", "lowest_site_near_the_fault": {"height_ang": 1.57, "segregation_energy_eV": {"r2SCAN": -0.136, "HSE06": -0.137, "PBEsol": -0.098}}, "sites": [{"height_ang": -0.95, "segregation_energy_eV": {"r2SCAN": 0.032, "HSE06": 0.018, "PBEsol": 0.046}, "r2SCAN": {"without_the_guest": {"stacking": "hexagonal", "neighbours_ang": "3 C at 1.888, 1 C at 1.893", "bader_charge_e": 2.88}, "neighbours_ang": "4 C at 2.105", "move_off_the_site_ang": 0.0, "bader_charge_e": 1.74, "gap_on_a_mesh_that_misses_the_band_edges_eV": 1.75}}, {"height_ang": 1.57, "segregation_energy_eV": {"r2SCAN": -0.136, "HSE06": -0.137, "PBEsol": -0.098}, "r2SCAN": {"without_the_guest": {"stacking": "cubic", "neighbours_ang": "4 C at 1.885", "bader_charge_e": 2.9}, "neighbours_ang": "3 C at 2.107, 1 C at 2.138", "move_off_the_site_ang": 0.08, "bader_charge_e": 1.75, "gap_on_a_mesh_that_misses_the_band_edges_eV": 1.72}}, {"height_ang": -3.47, "segregation_energy_eV": {"r2SCAN": -0.02}, "r2SCAN": {"without_the_guest": {"stacking": "cubic", "neighbours_ang": "4 C at 1.886", "bader_charge_e": 2.89}, "neighbours_ang": "3 C at 2.102, 1 C at 2.110", "move_off_the_site_ang": 0.01, "bader_charge_e": 1.74, "gap_on_a_mesh_that_misses_the_band_edges_eV": 1.72}}, {"height_ang": 4.09, "segregation_energy_eV": {"r2SCAN": 0.137}, "r2SCAN": {"without_the_guest": {"stacking": "cubic", "neighbours_ang": "4 C at 1.886", "bader_charge_e": 2.89}, "neighbours_ang": "3 C at 2.102, 1 C at 2.110", "move_off_the_site_ang": 0.01, "bader_charge_e": 1.74, "gap_on_a_mesh_that_misses_the_band_edges_eV": 1.66}}, {"height_ang": 6.6, "segregation_energy_eV": {"r2SCAN": 0.131}, "r2SCAN": {"without_the_guest": {"stacking": "cubic", "neighbours_ang": "4 C at 1.886", "bader_charge_e": 2.89}, "neighbours_ang": "3 C at 2.102, 1 C at 2.110", "move_off_the_site_ang": 0.01, "bader_charge_e": 1.73, "gap_on_a_mesh_that_misses_the_band_edges_eV": 1.63}}, {"height_ang": -8.5, "role": "the reference", "stands_at_eV": 0.0, "r2SCAN": {"without_the_guest": {"stacking": "cubic", "neighbours_ang": "4 C at 1.886", "bader_charge_e": 2.89}, "neighbours_ang": "3 C at 2.102, 1 C at 2.110", "move_off_the_site_ang": 0.01, "bader_charge_e": 1.73, "gap_on_a_mesh_that_misses_the_band_edges_eV": 1.64}}], "clean_fault_r2SCAN": {"energy_mJ_per_m2": -2.4, "expansion_along_the_normal_ang": 0.007, "volume_for_each_site_ang3": 10.34}, "perfect_crystal_r2SCAN": {"space_group": "F-43m (216)", "unstrained_cell_to_which_the_indices_refer": {"a_ang": 4.356, "b_ang": 4.356, "c_ang": 4.356, "alpha": 90.0, "beta": 90.0, "gamma": 90.0}, "bulk_modulus_at_fixed_shape_and_sites_GPa": 227, "unstrained_gap_eV": 1.72}, "structures_r2SCAN": {"about": "The atoms are those nearest the guest, in Å from it, with z along the fault's normal.", "cell_ang": [[9.241, -5.336, 0.0], [0.0, 10.671, 0.0], [0.0, 0.0, 35.227]], "at_a_height_of_-0.95_ang": ["Sc 0.000 0.000 0.000", "C 1.714 0.990 -0.712", "C 0.000 -1.980 -0.712", "C -1.714 0.990 -0.712", "C 0.000 0.000 2.107", "Si 1.574 2.677 -0.019", "Si 3.105 0.024 -0.019", "Si 1.531 -2.701 -0.019", "Si -1.532 -2.701 -0.019", "Si -3.105 0.024 -0.019", "Si -1.574 2.677 -0.019", "Si 1.539 0.889 2.551", "Si 0.000 -1.778 2.551", "Si -1.540 0.889 2.551", "Si 1.569 0.906 -2.535", "Si 0.000 -1.811 -2.535", "Si -1.569 0.906 -2.535"], "at_the_reference": ["Sc 0.000 0.000 0.000", "C 1.713 0.989 -0.712", "C 0.000 -1.978 -0.712", "C -1.713 0.989 -0.712", "C 0.000 0.000 2.110", "Si -1.539 -0.888 2.545", "Si 1.539 -0.888 2.545", "Si 0.000 1.777 2.545", "Si 1.569 2.679 -0.023", "Si 3.104 0.020 -0.023", "Si -1.535 -2.698 -0.023", "Si 1.535 -2.698 -0.023", "Si -3.104 0.020 -0.023", "Si -1.569 2.679 -0.023", "Si 1.568 0.905 -2.535", "Si 0.000 -1.811 -2.535", "Si -1.568 0.905 -2.535"]}, "run_times": ["r²SCAN relaxation of the perfect crystal, in the DFT code (2 atoms): 8 s on 8 vCPUs (AMD EPYC).", "r²SCAN relaxation of a fault, with single points of it and of the perfect crystal, in the DFT code, 2 runs (28 to 56 atoms): 40 to 128 s each on 16 vCPUs (AMD EPYC).", "a search of a guest's sites and forms on the learned potential PET-MAD (336 atoms): 270 s on 16 vCPUs (AMD EPYC).", "r²SCAN runs of the wide cell without a guest, in the DFT code, 2 runs (336 atoms): 31 to 84 s each on 16 vCPUs (AMD EPYC, AMD EPYC 9755).", "r²SCAN relaxation and single point of a guest at one site, in the DFT code, 6 runs (336 atoms): 354 to 543 s each on 16 vCPUs (AMD EPYC, Intel Xeon).", "HSE06 single points on r²SCAN's structures, in the DFT code (336 atoms): 2,803 s on 32 vCPUs (AMD EPYC 9755).", "PBEsol search for the perfect crystal's volume, in the DFT code (2 atoms): 3 s on 8 vCPUs (AMD EPYC).", "PBEsol single points on r²SCAN's structures, in the DFT code, 3 runs (336 atoms): 145 to 255 s each on 16 vCPUs (AMD EPYC 9755, Intel Xeon 6975P-C)."]}